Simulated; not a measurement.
{"property": "local vibrational modes of a defect", "host": "α-quartz SiO₂", "formula": "SiO2", "defect": "N on a site of O paired with Sn on a site of Si", "symbol": "N_O–Sn_Si", "charge": "0", "space_group_of_the_host": "P3_221", "series": ["Local modes of N on a site of O paired with another defect, in α-quartz SiO₂", "Local modes of N_O–Sn_Si in α-quartz SiO₂, by charge", "Local modes of N_O–Sn_Si(0) across hosts"], "method": "Every value is calculated by DFT, and not measured, in the plane-wave PAW program VASP 6.6.1, and is in the meta-GGA r²SCAN unless it's under another method's name. The cell has 72 sites, on the lattice of r²SCAN in our DFT code, with one mean-value k-point, a cutoff of 500 eV and the PAW files N_GW_new, O_GW_new, Si and Sn_d. Each run began with a rough one in PBEsol. The form and spin that it starts from were the lowest at this charge in HSE06, in a search of many sites, shapes and spins in our DFT code, on an earlier build, in which this charge is stable for some Fermi levels. That leaves out states whose carrier spreads into the host's bands. Such a search misses a lower form in about 4% of cases. r²SCAN relaxed that start, and moved the light atom (N#1) by ±0.02 Å along three axes. The other force constants began as the perfect supercell's in r²SCAN, with guessed springs for new bonds. Those that a local mode needs were then calculated, by further moves along it, until at least 95% of it lay along calculated moves. That analysis is by our own code. To compare methods, the screened hybrid HSE06 and the GGAs PBEsol and RPBE were each set to relax the defect in that cell, and to move it there along the highest of those modes, up to three (only the highest of a degenerate set), allowing for a small change in their shape. All keep that one lattice. Each method's own would change its values. There is no dispersion term, spin–orbit coupling, temperature or zero-point expansion of the lattice.", "lab_check": "For modes of heavier atoms, r²SCAN passed a check against 45 measured lines in semiconductors, with none in an oxide. It found no mode for one. Its harmonic values of the rest were 2.0% off on average and 9% at worst, and its changes between defects in one host were 8% off, with the right sign in 269 of the 270 that were over 3%. HSE06 was about 2% off, and PBEsol and RPBE 3 to 4% too low. Over both H and heavier atoms, 45 isotope shifts were 4.6% off. Most of the measured lines were read in abstracts, reviews and tables, and no mode in a gap of the host's bands was among them.", "known_error": "In 95 defects in oxides, nitrides and other crystals with wide gaps, a cell of about twice this size changed local modes by 0.5% on average and 2.6% at most, but for one that relaxed otherwise. A 2×2×2 k-mesh changed those of about 120 defects by 0.2% on average and 3% at most. Harder PAW files at 950 eV changed 115 defects' modes by 0.5% on average and 7% at most. Moving every atom changed three defects' by at most 0.2%. A mode near a band's edge can count as local in one cell and not in another, and one can be missed if it's weakly localised, above all in a gap, or if it lies mostly on a displaced neighbour. Under 1,000 cm⁻¹ HSE06's values, which come from its forces, are now and then rough. ", "definitions": "A local mode here lies outside the perfect crystal's phonon bands (over 1% above their top, or in a gap and 2.5% clear of them), and has at least 30% of its kinetic energy on the light atoms and their neighbours. The defect's other atoms may have modes of their own, which are given apart, and only where they were calculated and lie over 2% above the bands. The point group is that of the atoms within about 3 Å of the defect, to 0.05 Å. Modes that it makes degenerate are given as one, at their mean, since the cell's shape and its k-points can split them, and can lower the point group too. Wavenumbers are harmonic unless they're called anharmonic, and are for each element's commonest isotope. Whether a mode shows in infrared absorption or Raman scattering isn't calculated. A light atom's force constants and own wavenumbers are with every other atom held, along its three principal axes, and aren't lines of a spectrum. Its quartiles are those of the wavenumbers among which its kinetic energy along that axis is shared once all atoms move. Inside the host's bands these are rough, since they rest mostly on the perfect crystal's force constants, and are no sharp lines. A small v is a vacancy.", "structure_in_r²SCAN": {"shape": "One Sn lies on a 4-fold site of Si, with 3 O at 1.92 to 1.93 Å and 1 N at 2.00 Å. One N lies 0.44 Å from a 2-fold site of O, with 1 Si at 1.72 Å and 1 Sn at 2.00 Å. Those two atoms are 2.00 Å apart.", "point_group": "C1", "atoms_Å": {"N#1": "0.000 0.000 0.000", "Si#2": "0.427 -1.617 0.388", "Sn#3": "-1.222 0.466 -1.508"}, "largest_force_left_eV/Å": 0.006}, "electrons_in_r²SCAN": {"net_spin_μB": 1, "moments_in_the_atoms'_spheres_μB": {"N#1": 0.63}, "least_gap_within_one_spin_at_the_k_point_eV": 2.05, "energies_of_other_net_spins_above_it_unrelaxed_eV": {"3 μB": 4.96}}, "top_of_the_host's_phonon_bands_in_r²SCAN": "1226 cm⁻¹, from the force constants of a perfect cell of 144 sites. Those lack the long-range field of the longest longitudinal optical waves, which may lie higher, or in a gap. Without that field a gap among the optical bands can also close, and a mode in it then isn't listed.", "local_modes": [{"r²SCAN_wavenumber_cm⁻¹": 944, "degeneracy": 1, "lies": "in the gap between the host's phonon bands, from 861 to 1062 cm⁻¹", "motion": "It mainly stretches Si#2–N#1.", "shares_of_its_kinetic_energy": {"N#1": 0.7, "Si#2": 0.22}, "moves_for_a_longest_of_1": {"N#1": "-0.44 0.77 -0.46", "Si#2": "0.14 -0.36 0.11"}, "changes_of_bonds_with_those_moves": {"N#1–Si#2": 1.34, "N#1–Sn#3": -0.84}, "direction_of_N#1's_move": "63° from the c axis", "isotopes_in_r²SCAN": [{"change": "¹⁵N in place of ¹⁴N at N#1", "wavenumber_cm⁻¹": 922, "shift_cm⁻¹": -22.0}, {"change": "³⁰Si in place of ²⁸Si at Si#2", "wavenumber_cm⁻¹": 937, "shift_cm⁻¹": -7.0}], "by_method_cm⁻¹": {"r²SCAN": 944, "HSE06": 961, "PBEsol": 914, "RPBE": 905}, "methods'_range_as_%_of_their_mean": 6.1}], "light_atoms_in_r²SCAN": [{"atom": "N#1", "neighbours_Å": {"Si#2": 1.717, "Sn#3": 1.995}, "angle_between_them_°": 123, "principal_axes": [{"axis": "-0.48 0.72 -0.51", "force_constant_eV/Å²": 38.0, "own_wavenumber_cm⁻¹": 859, "quartiles_cm⁻¹": [740, 940, 940]}, {"axis": "0.39 0.69 0.61", "force_constant_eV/Å²": 11.2, "own_wavenumber_cm⁻¹": 466, "quartiles_cm⁻¹": [350, 450, 540]}, {"axis": "0.79 0.09 -0.61", "force_constant_eV/Å²": 3.12, "own_wavenumber_cm⁻¹": 246, "quartiles_cm⁻¹": [160, 220, 290]}]}], "bonds_by_method_Å": {"N#1–Si#2": {"r²SCAN": 1.717, "HSE06": 1.714, "PBEsol": 1.724, "RPBE": 1.73}}, "host_crystal": {"primitive_cell_Å": ["4.9192 0.0000 0.0000", "-2.4596 4.2602 0.0000", "0.0000 0.0000 5.4160"], "supercell_matrices": {"72 sites": [[-1, -2, -1], [1, 2, -1], [2, 0, -1]]}}, "run_times": ["r²SCAN relaxation, force constants and local modes, in VASP, in the small cell (72 atoms): 2,154 s on 16 vCPUs (AMD EPYC).", "HSE06 relaxation and displacements, in VASP, in the small cell (72 atoms): 2,724 s on 32 vCPUs (AMD EPYC).", "PBEsol relaxation and displacements, in VASP, in the small cell (72 atoms): 476 s on 16 vCPUs (AMD EPYC).", "RPBE relaxation and displacements, in VASP, in the small cell (72 atoms): 779 s on 16 vCPUs (AMD EPYC).", "r²SCAN single point at another spin, in VASP, in the small cell (72 atoms): 118 s on 16 vCPUs (AMD EPYC)."]}